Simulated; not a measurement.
{"formula": "Y4PBr6", "space_group": "Pbam", "property": "Bader charges", "method": {"name": "r²SCAN+rVV10, with Bader's analysis of the density", "program": "our DFT code", "known_error": "In our tests on over 100 crystals, our DFT code's and VASP's mean charges of an element differed by 0.01 e in the median, and by about 0.3 e at most, in perchlorates, where our DFT code's match a calculation with all the electrons."}, "notes": ["Sites are numbered by element in the order of the structure's list, and are given only where an element's atoms differ by 0.05 e or more.", "A Bader charge is not an oxidation state: in a salt it's usually smaller, and in an alloy it also counts how the atoms share the space.", "Our own script averages the atoms' charges, and gives any maximum of the density on a bond between two like atoms of a non-metal or metalloid to those atoms.", "Electrons between the atoms, as in an electride, count as an atom's unless the density has a maximum there."], "values": {"mean_charges_e": {"Y": 1.77, "P": -2.39, "Br": -0.78}, "charges_of_unlike_sites_e": {"Y1": 1.8, "Y2": 1.74}, "mean_basin_volumes_Å3": {"Y": 15.9, "P": 30.6, "Br": 37.2}}, "structure": {"cell": {"a": 12.931, "b": 13.697, "c": 3.985}, "sites": [["Y", "4g", 0.1202, 0.1563, 0], ["Y", "4h", 0.1144, 0.9215, 0.5], ["P", "2a", 0, 0, 0], ["Br", "4g", 0.2531, 0.8345, 0], ["Br", "4h", 0.0039, 0.2603, 0.5], ["Br", "4h", 0.2392, 0.5846, 0.5]], "relaxed_in": "r²SCAN+rVV10", "starting_structure": "a guess, made by putting other elements into another crystal's structure, and relaxing or resizing it with learned potentials"}, "ground_state": {"method": "r²SCAN+rVV10", "program": "our DFT code", "energy_above_hull_meV_per_atom": 2, "magnetic_order": "none"}, "notes_on_the_results": {"notes": ["The basins leave out 10% of the cell, where the density is under 0.001 electrons per bohr³."]}, "run_times": {"this_property": ["Our DFT code, r²SCAN+rVV10 single point with Bader charges (22 atoms, 132 k-points): 29 s on 16 vCPUs (Intel Xeon)."]}}